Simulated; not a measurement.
{"material": "Fm-3m HfO₂(110) on R-3m SrZrN₂(10-14)", "family": "junctions of semiconductors and insulators", "design": {"substrate": "SrZrN2", "film": "HfO2 Fm-3m", "fit": 1}, "method": "One abrupt interface between two stoichiometric slabs in vacuum, at 0 K, with the film strained to the substrate. Indices are on the axes of each space group's standard setting. Each crystal was relaxed beforehand in r²SCAN+rVV10 in VASP. The learned potential PET-MAD ranked its faces and endings, and with D3 chose the arrangement, and but for magnetic metals and some other magnets set the film's thinning and inner displacements and each slab's far face, which DFT holds as they are. r²SCAN+rVV10 in our DFT code (PAW, 480 eV, dipole correction) relaxed up to 6 Å on each side of the interface, and the same atoms of each slab alone, for up to three pairs of endings. The values are those of the pair with the highest work of separation less the cost of its two cuts, which is the potential's less what the bare slabs gain in DFT. Band edges are those of the unstrained bulk crystals in HSE06, plus any spin–orbit shift from r²SCAN in VASP, lined up by the atoms' potentials in each slab's middle, and followed to the interface along any field there.", "check_against_measurements": {"summary": "The valence offsets were compared with published measurements on 103 pairs, whatever face was measured, and the conduction offsets on 40, many of them derived from measured gaps. They were 0.91 and 0.93 eV off (root mean square). Half of the valence offsets were within 0.38 eV, but 19 missed by over 1 eV, and the worst by 3.9 eV. Sorted afterwards, those with a face that is said to be made neutral by a partly filled plane, or with a warning of a field, did no better than predicting no change, and those with a gap of over 6 eV were about 1.2 eV off. The work and the dipole are unchecked. About a fifth of the library was added after this comparison: most of its magnets, ordered alloys and semimetals, every crystal of over 24 atoms, and those with Pr, Nd or a noble gas.", "properties": {"valence offset": {"bar": "missed, with a mean error in a change of 0.92 eV, against a bar of 0.35 and 1.76 for predicting no change", "least_change_taken_as_resolved": "0.95 eV"}, "conduction offset": {"bar": "missed, with a mean error in a change of 0.70 eV, against a bar of 0.35 and 1.42 for predicting no change", "least_change_taken_as_resolved": "0.95 eV"}}}, "known_limit": "Our DFT code often warns that a k-mesh, which is shifted off Γ, lacks the crystal's symmetry. For 107 bulk crystals with that warning, the HSE06 gaps were within 0.1 eV of VASP's. Its effect on the slabs is untested.", "warnings": ["Nothing tests how far the two crystals would react in time, or whether this interface could be grown. Other faces, endings or oxygen contents can give very different values."], "substrate": {"formula": "SrZrN2", "space_group": "R-3m", "lattice_lengths_A": [3.37, 3.37, 17.731], "face": "(10-14)", "cells_in_the_ending": 1, "outer_planes_before_relaxing": "SrZrN, N at 0.3 Å, SrZrN at 2.5 Å, N at 2.8 Å", "on_the_relaxed_bare_face": "each element's outermost atom lies at a depth of 0.0 Å for Sr, 0.2 Å for N and 0.4 Å for Zr", "hse06_gap_eV": 1.15, "r2scan_rvv10_gap_without_spin_orbit_coupling_eV": 0.6, "spin_orbit_coupling_included": true, "bare_ionisation_energy_eV": 3.5, "bare_electron_affinity_eV": 2.35}, "film": {"formula": "HfO2", "space_group": "Fm-3m", "lattice_lengths_A": [5.038, 5.038, 5.038], "face": "(110)", "cells_in_the_ending": 1, "outer_planes_before_relaxing": "HfO₂, HfO₂ at 1.8 Å", "on_the_relaxed_bare_face": "each element's outermost atom lies at a depth of 0.0 Å for O and 0.3 Å for Hf", "note": "The lattice lengths are the unstrained crystal's, and the bare levels the strained film's.", "hse06_gap_eV": 5.43, "r2scan_rvv10_gap_without_spin_orbit_coupling_eV": 4.29, "spin_orbit_coupling_included": true, "bare_ionisation_energy_eV": 6.74, "bare_electron_affinity_eV": 1.31}, "fit": "4 cells of HfO₂(110) on 3 of SrZrN₂(10-14), with [1-10] along [20-2-1], in 71.5 Å² and 252 atoms; the film is strained by +0.3% and −0.7% in the plane and +0.5% along its normal", "values": {"valence_offset_eV": -1.84, "conduction_offset_eV": 2.45, "work_of_separation_J_per_m2": 2.03, "shortest_distance_across_A": 2.15, "interface_dipole_eV": 1.41, "alignment": "straddling (type I), with the lower conduction edge in SrZrN₂ and the higher valence edge in SrZrN₂"}, "standard_errors": {}, "definitions": {"valence_offset_eV": "The film's valence edge less the substrate's.", "conduction_offset_eV": "The film's conduction edge less the substrate's.", "work_of_separation_J_per_m2": "The energy to part the interface into two relaxed slabs, with the film still strained.", "shortest_distance_across_A": "The shortest distance between an atom of the substrate and one of the film.", "interface_dipole_eV": "How far joining raises the film's levels against the substrate's, from where a common vacuum level puts them."}, "search": ["the learned potential PET-MAD, with D3's dispersion, relaxed 32 placings, and has a work of separation of 2.12 J/m² for this one", "SrZrN₂ ends, before relaxing and in one cell of its face, in SrZrN, N at 0.3 Å, SrZrN at 2.5 Å, N at 2.8 Å", "HfO₂ ends, before relaxing and in one cell of its face, in HfO₂, HfO₂ at 1.8 Å"], "other_endings": [], "bonding": "shortest distance across 2.15 Å (Hf–N, the film's atom first); contacts within 1.17 times their covalent radii and 0.7 Å of both atoms' shortest: Hf–N 5.6 per nm² at 2.15–2.43 Å, O–Zr 5.6 per nm² at 2.25–2.36 Å, O–Sr 5.6 per nm² at 2.34–2.42 Å", "structure": {"cell_A": [[0.0, 7.076, 0.0], [-10.109, 0.0, 0.0], [0.0, 0.0, 56.0]], "symbols": "N Sr Zr N N Sr Zr N N Sr Zr N N Sr Zr N N Sr Zr N N Sr Zr N N Sr Zr N N Sr Zr N N Sr Zr N N Sr Zr N N Sr Zr N N Sr Zr N N Sr Zr N N Sr Zr N N Sr Zr N N Sr Zr N N Sr Zr N N Sr Zr N N Sr Zr N N Sr Zr N N Sr Zr N N Sr Zr N N Sr Zr N N Sr Zr N N Sr Zr N N Sr Zr N N Sr Zr N N Sr Zr N N Sr Zr N N Sr Zr N Hf O O Hf O O Hf O O Hf O O Hf O O Hf O O Hf O O Hf O O Hf O O Hf O O Hf O O Hf O O Hf O O Hf O O Hf O O Hf O O Hf O O Hf O O Hf O O Hf O O Hf O O Hf O O Hf O O Hf O O Hf O O Hf O O Hf O O Hf O O Hf O O Hf O O Hf O O Hf O O Hf O O Hf O O Hf O O Hf O O Hf O O Hf O O Hf O O Hf O O Hf O O Hf O O Hf O O Hf O O", "substrate_atoms": 120, "positions_from_the_learned_potential_A": [[-3.38, 1.75, 6.92], [-5.05, 6.74, 6.7], [-5.05, 3.19, 7.13], [-3.38, 4.77, 7.14], [-5.06, 3.31, 9.21], [-3.37, 1.27, 9.37], [-3.37, 4.92, 9.33], [-5.06, 6.38, 9.49], [-3.37, 4.93, 11.62], [-5.05, 2.92, 11.78], [-5.05, 6.46, 11.78], [-3.37, 0.91, 11.95], [-5.05, 6.54, 14.06], [-3.37, 4.52, 14.22], [-3.37, 0.99, 14.22], [-5.05, 2.51, 14.38], [-3.37, 1.07, 16.5], [-5.05, 6.13, 16.66], [-5.05, 2.59, 16.66], [-3.37, 4.11, 16.82], [-5.05, 2.67, 18.94], [-3.37, 0.66, 19.1], [-3.37, 4.2, 19.1], [-5.05, 5.72, 19.26], [-3.37, 4.28, 21.37], [-5.05, 2.26, 21.53], [-5.05, 5.8, 21.53], [-3.37, 0.25, 21.7], [-5.05, 5.88, 23.81], [-3.37, 3.87, 23.97], [-3.37, 0.33, 23.97], [-5.05, 1.85, 24.13], [-3.37, 0.39, 26.18], [-5.07, 5.45, 26.27], [-5.07, 1.9, 26.33], [-3.3, 3.44, 26.48], [-5.02, 2.06, 28.46], [-6.54, 0.04, 28.79], [-6.63, 3.58, 28.73], [-5.01, 5.0, 28.63], [-0.01, 1.75, 6.92], [-1.68, 6.74, 6.7], [-1.68, 3.19, 7.13], [-0.01, 4.77, 7.14], [-1.69, 3.31, 9.21], [-10.11, 1.27, 9.37], [-0.0, 4.92, 9.33], [-1.69, 6.38, 9.49], [-0.0, 4.93, 11.62], [-1.68, 2.92, 11.78], [-1.68, 6.46, 11.78], [-0.0, 0.91, 11.95], [-1.68, 6.54, 14.06], [-0.0, 4.52, 14.22], [-0.0, 0.99, 14.22], [-1.68, 2.51, 14.38], [-0.0, 1.07, 16.5], [-1.68, 6.13, 16.66], [-1.68, 2.59, 16.66], [-0.0, 4.11, 16.82], [-1.68, 2.67, 18.94], [-0.0, 0.66, 19.1], [-0.0, 4.2, 19.1], [-1.68, 5.72, 19.26], [-0.0, 4.28, 21.37], [-1.68, 2.26, 21.53], [-1.68, 5.8, 21.53], [-0.0, 0.25, 21.7], [-1.68, 5.88, 23.81], [-0.0, 3.87, 23.97], [-0.0, 0.33, 23.97], [-1.68, 1.85, 24.13], [-0.02, 0.41, 26.28], [-1.64, 5.46, 26.49], [-1.64, 1.94, 26.38], [-0.03, 3.41, 26.66], [-1.75, 2.01, 28.96], [-3.43, 0.03, 28.71], [-3.52, 3.54, 28.68], [-1.74, 5.05, 29.1], [-6.75, 1.75, 6.92], [-8.42, 6.74, 6.7], [-8.42, 3.19, 7.13], [-6.75, 4.77, 7.14], [-8.43, 3.31, 9.21], [-6.74, 1.27, 9.37], [-6.74, 4.92, 9.33], [-8.43, 6.38, 9.49], [-6.74, 4.93, 11.62], [-8.42, 2.92, 11.78], [-8.42, 6.46, 11.78], [-6.74, 0.91, 11.95], [-8.42, 6.54, 14.06], [-6.74, 4.52, 14.22], [-6.74, 0.99, 14.22], [-8.42, 2.51, 14.38], [-6.74, 1.07, 16.5], [-8.42, 6.13, 16.66], [-8.42, 2.59, 16.66], [-6.74, 4.11, 16.82], [-8.42, 2.67, 18.94], [-6.74, 0.66, 19.1], [-6.74, 4.2, 19.1], [-8.42, 5.72, 19.26], [-6.74, 4.28, 21.37], [-8.42, 2.26, 21.53], [-8.42, 5.8, 21.53], [-6.74, 0.25, 21.7], [-8.42, 5.88, 23.81], [-6.74, 3.87, 23.97], [-6.74, 0.33, 23.97], [-8.42, 1.85, 24.13], [-6.72, 0.4, 26.2], [-8.47, 5.48, 26.55], [-8.45, 1.95, 26.54], [-6.81, 3.45, 26.51], [-8.29, 1.96, 28.85], [-10.1, 0.03, 29.18], [-0.19, 3.5, 29.26], [-8.19, 5.13, 29.11], [-3.06, 1.75, 48.95], [-1.78, 7.05, 49.23], [-9.25, 7.05, 49.3], [-0.48, 7.05, 47.66], [-9.46, 1.75, 47.44], [-1.84, 5.29, 47.36], [-2.52, 5.29, 45.38], [-1.03, 7.05, 45.58], [-8.61, 7.05, 45.43], [-0.02, 7.05, 43.7], [-8.86, 5.28, 43.7], [-1.29, 1.75, 43.7], [-2.55, 5.28, 41.91], [-1.28, 7.05, 41.91], [-8.87, 7.05, 41.91], [-0.02, 7.05, 40.12], [-8.86, 5.28, 40.12], [-1.29, 5.28, 40.12], [-2.55, 5.28, 38.33], [-1.28, 7.05, 38.33], [-8.87, 7.05, 38.33], [-0.02, 7.05, 36.54], [-8.86, 5.28, 36.54], [-1.29, 5.28, 36.54], [-2.54, 5.29, 34.82], [-1.13, 7.04, 34.76], [-8.7, 7.05, 34.74], [-0.05, 7.05, 32.96], [-9.02, 5.27, 32.95], [-1.41, 5.26, 33.0], [-2.47, 5.27, 31.26], [-1.26, 7.07, 31.23], [-8.86, 0.01, 31.21], [-8.12, 1.75, 48.95], [-6.84, 7.05, 49.23], [-4.19, 7.05, 49.3], [-5.54, 7.05, 47.66], [-4.4, 1.75, 47.44], [-6.9, 5.29, 47.36], [-7.58, 5.29, 45.38], [-6.09, 7.05, 45.58], [-3.55, 7.05, 45.43], [-5.08, 7.05, 43.7], [-3.81, 5.28, 43.7], [-6.34, 1.75, 43.7], [-7.6, 5.28, 41.91], [-6.33, 7.05, 41.91], [-3.82, 7.05, 41.91], [-5.08, 7.05, 40.12], [-3.81, 5.28, 40.12], [-6.34, 5.28, 40.12], [-7.6, 5.28, 38.33], [-6.33, 7.05, 38.33], [-3.82, 7.05, 38.33], [-5.08, 7.05, 36.54], [-3.81, 5.28, 36.54], [-6.34, 5.28, 36.54], [-7.54, 5.29, 34.78], [-6.16, 7.05, 34.67], [-3.65, 7.05, 34.71], [-5.13, 7.04, 32.74], [-3.96, 5.27, 32.81], [-6.48, 5.23, 32.89], [-7.79, 5.27, 31.23], [-6.41, 0.01, 31.13], [-3.71, 7.07, 31.04], [-3.06, 5.28, 48.95], [-1.78, 3.52, 49.23], [-9.25, 3.52, 49.3], [-0.48, 3.51, 47.66], [-9.46, 5.28, 47.44], [-1.84, 1.75, 47.36], [-2.52, 1.75, 45.38], [-1.03, 3.52, 45.58], [-8.61, 3.52, 45.43], [-0.02, 3.52, 43.7], [-8.86, 1.75, 43.7], [-1.29, 5.28, 43.7], [-2.55, 1.75, 41.91], [-1.28, 3.52, 41.91], [-8.87, 3.52, 41.91], [-0.02, 3.52, 40.12], [-8.86, 1.75, 40.12], [-1.29, 1.75, 40.12], [-2.55, 1.75, 38.33], [-1.28, 3.52, 38.33], [-8.87, 3.52, 38.33], [-0.02, 3.52, 36.54], [-8.86, 1.75, 36.54], [-1.29, 1.75, 36.54], [-2.55, 1.74, 34.82], [-1.15, 3.52, 34.78], [-8.71, 3.52, 34.74], [-0.05, 3.52, 33.02], [-9.01, 1.76, 32.99], [-1.42, 1.76, 33.03], [-2.5, 1.76, 31.32], [-1.2, 3.48, 31.22], [-8.97, 3.48, 31.13], [-8.12, 5.28, 48.95], [-6.84, 3.52, 49.23], [-4.19, 3.52, 49.3], [-5.54, 3.51, 47.66], [-4.4, 5.28, 47.44], [-6.9, 1.75, 47.36], [-7.58, 1.75, 45.38], [-6.09, 3.52, 45.58], [-3.55, 3.52, 45.43], [-5.08, 3.52, 43.7], [-3.81, 1.75, 43.7], [-6.34, 5.28, 43.7], [-7.6, 1.75, 41.91], [-6.33, 3.52, 41.91], [-3.82, 3.52, 41.91], [-5.08, 3.52, 40.12], [-3.81, 1.75, 40.12], [-6.34, 1.75, 40.12], [-7.6, 1.75, 38.33], [-6.33, 3.52, 38.33], [-3.82, 3.52, 38.33], [-5.08, 3.52, 36.54], [-3.81, 1.75, 36.54], [-6.34, 1.75, 36.54], [-7.55, 1.74, 34.79], [-6.16, 3.52, 34.71], [-3.67, 3.52, 34.68], [-5.14, 3.53, 32.8], [-3.97, 1.76, 32.84], [-6.5, 1.81, 32.92], [-7.77, 1.78, 31.31], [-6.44, 3.48, 30.95], [-3.68, 3.5, 30.92]], "relaxed_positions_A": [[-3.38, 1.75, 6.92], [-5.05, 6.74, 6.7], [-5.05, 3.19, 7.13], [-3.38, 4.77, 7.14], [-5.06, 3.31, 9.21], [-3.37, 1.27, 9.37], [-3.37, 4.92, 9.33], [-5.06, 6.38, 9.49], [-3.37, 4.93, 11.62], [-5.05, 2.92, 11.78], [-5.05, 6.46, 11.78], [-3.37, 0.91, 11.95], [-5.05, 6.54, 14.06], [-3.37, 4.52, 14.22], [-3.37, 0.99, 14.22], [-5.05, 2.51, 14.38], [-3.37, 1.07, 16.5], [-5.05, 6.13, 16.66], [-5.05, 2.59, 16.66], [-3.37, 4.11, 16.82], [-5.05, 2.67, 18.94], [-3.37, 0.66, 19.1], [-3.37, 4.2, 19.1], [-5.05, 5.72, 19.26], [-3.37, 4.28, 21.37], [-5.05, 2.26, 21.53], [-5.05, 5.8, 21.53], [-3.37, 0.25, 21.7], [-5.05, 5.88, 23.81], [-3.37, 3.87, 23.97], [-3.37, 0.33, 23.97], [-5.05, 1.85, 24.13], [-3.36, 0.41, 26.2], [-5.07, 5.46, 26.28], [-5.06, 1.9, 26.33], [-3.31, 3.44, 26.5], [-5.02, 2.06, 28.47], [-6.55, 0.05, 28.79], [-6.65, 3.58, 28.71], [-5.01, 5.0, 28.64], [-0.01, 1.75, 6.92], [-1.68, 6.74, 6.7], [-1.68, 3.19, 7.13], [-0.01, 4.77, 7.14], [-1.69, 3.31, 9.21], [-10.11, 1.27, 9.37], [-0.0, 4.92, 9.33], [-1.69, 6.38, 9.49], [0.0, 4.93, 11.62], [-1.68, 2.92, 11.78], [-1.68, 6.46, 11.78], [0.0, 0.91, 11.95], [-1.68, 6.54, 14.06], [0.0, 4.52, 14.22], [0.0, 0.99, 14.22], [-1.68, 2.51, 14.38], [0.0, 1.07, 16.5], [-1.68, 6.13, 16.66], [-1.68, 2.59, 16.66], [0.0, 4.11, 16.82], [-1.68, 2.67, 18.94], [0.0, 0.66, 19.1], [0.0, 4.2, 19.1], [-1.68, 5.72, 19.26], [0.0, 4.28, 21.37], [-1.68, 2.26, 21.53], [-1.68, 5.8, 21.53], [0.0, 0.25, 21.7], [-1.68, 5.88, 23.81], [0.0, 3.87, 23.97], [0.0, 0.33, 23.97], [-1.68, 1.85, 24.13], [-0.01, 0.42, 26.28], [-1.65, 5.47, 26.5], [-1.65, 1.93, 26.36], [-0.03, 3.4, 26.73], [-1.75, 2.01, 29.01], [-3.44, 0.04, 28.73], [-3.53, 3.55, 28.68], [-1.75, 5.06, 29.12], [-6.75, 1.75, 6.92], [-8.42, 6.74, 6.7], [-8.42, 3.19, 7.13], [-6.75, 4.77, 7.14], [-8.43, 3.31, 9.21], [-6.74, 1.27, 9.37], [-6.74, 4.92, 9.33], [-8.43, 6.38, 9.49], [-6.74, 4.93, 11.62], [-8.42, 2.92, 11.78], [-8.42, 6.46, 11.78], [-6.74, 0.91, 11.95], [-8.42, 6.54, 14.06], [-6.74, 4.52, 14.22], [-6.74, 0.99, 14.22], [-8.42, 2.51, 14.38], [-6.74, 1.07, 16.5], [-8.42, 6.13, 16.66], [-8.42, 2.59, 16.66], [-6.74, 4.11, 16.82], [-8.42, 2.67, 18.94], [-6.74, 0.66, 19.1], [-6.74, 4.2, 19.1], [-8.42, 5.72, 19.26], [-6.74, 4.28, 21.37], [-8.42, 2.26, 21.53], [-8.42, 5.8, 21.53], [-6.74, 0.25, 21.7], [-8.42, 5.88, 23.81], [-6.74, 3.87, 23.97], [-6.74, 0.33, 23.97], [-8.42, 1.85, 24.13], [-6.74, 0.41, 26.21], [-8.48, 5.48, 26.54], [-8.45, 1.93, 26.46], [-6.83, 3.45, 26.52], [-8.28, 1.97, 28.95], [-10.09, 0.03, 29.18], [-0.19, 3.49, 29.23], [-8.19, 5.14, 29.11], [-3.05, 1.76, 48.96], [-1.77, 7.06, 49.23], [-9.24, 7.06, 49.31], [-0.47, 7.06, 47.67], [-9.45, 1.75, 47.44], [-1.83, 5.29, 47.37], [-2.51, 5.29, 45.38], [-1.02, 7.06, 45.59], [-8.6, 7.06, 45.43], [-0.01, 7.06, 43.71], [-8.85, 5.29, 43.71], [-1.28, 1.76, 43.71], [-2.54, 5.29, 41.92], [-1.27, 7.06, 41.92], [-8.86, 7.06, 41.92], [-0.01, 7.06, 40.13], [-8.85, 5.29, 40.13], [-1.28, 5.29, 40.13], [-2.54, 5.29, 38.34], [-1.27, 7.06, 38.34], [-8.86, 7.06, 38.34], [-0.01, 7.06, 36.55], [-8.85, 5.29, 36.55], [-1.28, 5.29, 36.55], [-2.54, 5.29, 34.8], [-1.1, 7.05, 34.77], [-8.67, 7.06, 34.76], [-0.04, 7.06, 32.96], [-9.01, 5.29, 32.99], [-1.4, 5.27, 33.0], [-2.46, 5.27, 31.26], [-1.25, 7.08, 31.24], [-8.85, 0.01, 31.23], [-8.11, 1.76, 48.96], [-6.82, 7.06, 49.23], [-4.18, 7.06, 49.31], [-5.53, 7.06, 47.67], [-4.39, 1.75, 47.44], [-6.89, 5.29, 47.37], [-7.57, 5.29, 45.38], [-6.08, 7.06, 45.59], [-3.54, 7.06, 45.43], [-5.07, 7.06, 43.71], [-3.8, 5.29, 43.71], [-6.33, 1.76, 43.71], [-7.59, 5.29, 41.92], [-6.32, 7.06, 41.92], [-3.81, 7.06, 41.92], [-5.07, 7.06, 40.13], [-3.8, 5.29, 40.13], [-6.33, 5.29, 40.13], [-7.59, 5.29, 38.34], [-6.32, 7.06, 38.34], [-3.81, 7.06, 38.34], [-5.07, 7.06, 36.55], [-3.8, 5.29, 36.55], [-6.33, 5.29, 36.55], [-7.52, 5.3, 34.76], [-6.13, 7.06, 34.68], [-3.63, 7.06, 34.74], [-5.12, 7.05, 32.72], [-3.95, 5.27, 32.86], [-6.47, 5.24, 32.88], [-7.79, 5.28, 31.22], [-6.39, 0.01, 31.12], [-3.7, 7.07, 31.08], [-3.05, 5.29, 48.96], [-1.77, 3.53, 49.23], [-9.24, 3.52, 49.31], [-0.47, 3.52, 47.67], [-9.45, 5.29, 47.44], [-1.83, 1.76, 47.37], [-2.51, 1.76, 45.38], [-1.02, 3.52, 45.59], [-8.6, 3.53, 45.43], [-0.01, 3.52, 43.71], [-8.85, 1.76, 43.71], [-1.28, 5.29, 43.71], [-2.54, 1.76, 41.92], [-1.27, 3.52, 41.92], [-8.86, 3.52, 41.92], [-0.01, 3.52, 40.13], [-8.85, 1.76, 40.13], [-1.28, 1.76, 40.13], [-2.54, 1.76, 38.34], [-1.27, 3.52, 38.34], [-8.86, 3.52, 38.34], [-0.01, 3.52, 36.55], [-8.85, 1.76, 36.55], [-1.28, 1.76, 36.55], [-2.54, 1.75, 34.81], [-1.11, 3.53, 34.79], [-8.67, 3.53, 34.76], [-0.03, 3.53, 33.01], [-9.0, 1.76, 33.0], [-1.4, 1.77, 33.03], [-2.48, 1.77, 31.32], [-1.2, 3.49, 31.24], [-8.95, 3.51, 31.18], [-8.11, 5.29, 48.96], [-6.82, 3.53, 49.23], [-4.18, 3.52, 49.31], [-5.53, 3.52, 47.67], [-4.39, 5.29, 47.44], [-6.89, 1.76, 47.37], [-7.57, 1.76, 45.38], [-6.08, 3.52, 45.59], [-3.54, 3.53, 45.43], [-5.07, 3.52, 43.71], [-3.8, 1.76, 43.71], [-6.33, 5.29, 43.71], [-7.59, 1.76, 41.92], [-6.32, 3.52, 41.92], [-3.81, 3.52, 41.92], [-5.07, 3.52, 40.13], [-3.8, 1.76, 40.13], [-6.33, 1.76, 40.13], [-7.59, 1.76, 38.34], [-6.32, 3.52, 38.34], [-3.81, 3.52, 38.34], [-5.07, 3.52, 36.55], [-3.8, 1.76, 36.55], [-6.33, 1.76, 36.55], [-7.53, 1.75, 34.77], [-6.12, 3.53, 34.71], [-3.63, 3.52, 34.74], [-5.14, 3.53, 32.72], [-3.96, 1.77, 32.87], [-6.49, 1.81, 32.9], [-7.78, 1.79, 31.27], [-6.42, 3.5, 30.97], [-3.69, 3.51, 30.97]], "largest_force_eV_per_A": 0.077}, "run_times": ["structure search with the learned potential PET-MAD and D3 (252 atoms): 489 s on 16 vCPUs (AMD EPYC).", "r²SCAN+rVV10 potentials and edges of a bulk crystal in our DFT code, 2 runs (3 to 4 atoms): 5 to 7 s each on 16 vCPUs (AMD EPYC, Intel Xeon).", "HSE06 band edges of a bulk crystal in our DFT code, 2 runs (3 to 4 atoms): 8 to 13 s each on 16 vCPUs (AMD EPYC, Intel Xeon).", "r²SCAN+rVV10 relaxation of a slab in our DFT code, 3 runs (120 to 252 atoms): 64 to 1,549 s each on 16 vCPUs (AMD EPYC, Intel Xeon).", "r²SCAN+rVV10 single point of a slab in our DFT code, 3 runs (120 to 252 atoms): 55 to 411 s each on 16 vCPUs (Intel Xeon)."]}